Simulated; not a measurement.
{"formula": "Sc2MgAg3", "space_group": "P-3m1", "property": "orbital make-up of the electronic states", "method": {"name": "r²SCAN, with Löwdin's projections of the states", "program": "our DFT code", "known_error": "In our tests on 61 crystals, our DFT code and VASP agreed within 0.05 eV on a centre and 1 point on a share nine times in ten, but another choice of orbitals often changes a share by 10 to 60% of itself, and typically moves a centre by 0.1 eV, or by 0.3 for an early metal's d and 0.7 for a metal's p."}, "notes": ["Our DFT code projects the states on free atoms' orbitals, made orthogonal by Löwdin's method, and our own script averages over energy, so counts and shares are approximate.", "A shell's centre is the mean energy of the middle 80% of its filled states, over all its element's atoms, and its marks are the means around their 10% and 90% points. Its count includes its share of the bonds, so a formally empty shell has one too.", "Energies are from the Fermi level, and states are counted down to −12 eV, or −17 for Sc 3d. A shell may have gaps between its marks, so its centre is a mean and needn't be a level. Weight in a distant band can pull a mark far out, and the centre too.", "Densities of states are of both spins, and are converged to about 5%, except beside narrow peaks and in dips. Those at the Fermi level are averaged over about 0.1 eV, so beside a steep edge they take in its tail.", "The rest of the states lies in shells that aren't named, such as most elements' outer s, or in no orbital, as between the atoms. Most metals' empty p shells aren't projected on, so their neighbours' counts and shares take in part of that weight.", "The d shell of Sc is wide enough to take in part of the neighbours' states, so its weight in the filled states and at the Fermi level can be too high."], "values": {"filled_shells": {"Sc 3d": {"electrons_per_atom": 1.9, "centre_eV": -1.76, "lower_mark_eV": -5.5, "upper_mark_eV": -0.2}, "Ag 4d": {"electrons_per_atom": 9.8, "centre_eV": -5.34, "lower_mark_eV": -5.9, "upper_mark_eV": -4.7}}, "states_at_the_fermi_level_per_eV_per_atom": 0.63, "mean_states_per_eV_per_atom_in_ranges_from_the_fermi_level": {"−1.5 to 0 eV": 0.49, "−0.3 to 0 eV": 0.56, "0 to 0.3 eV": 0.72, "0 to 1.5 eV": 0.73}, "shares_at_the_fermi_level_percent": {"Sc 3d": 61, "Ag 4d": 5, "the rest": 34}, "states_at_the_fermi_level_per_eV_per_atom_of_its_element": {"Sc 3d": 1.15, "Ag 4d": 0.058}}, "structure": {"cell": {"a": 4.774, "c": 11.717}, "sites": [["Sc", "1a", 0, 0, 0], ["Sc", "1b", 0, 0, 0.5], ["Sc", "2d", "1/3", "2/3", 0.1718], ["Mg", "2d", "1/3", "2/3", 0.6667], ["Ag", "2c", 0, 0, 0.2508], ["Ag", "2d", "1/3", "2/3", 0.4193], ["Ag", "2d", "1/3", "2/3", 0.9196]], "relaxed_in": "r²SCAN", "starting_structure": "a guess, made by putting other elements into a known structure and scaling its cell"}, "ground_state": {"method": "r²SCAN", "program": "our DFT code", "energy_above_hull_meV_per_atom": 4, "magnetic_order": "none"}, "notes_on_the_results": {"notes": ["Within 1.5 eV of the Fermi level the density of states, per eV and atom and averaged over about 0.1 eV, is highest (1.04) at +1.15 eV. Within 1.5 eV of the Fermi level it is lowest (0.30) at +0.90 eV."]}, "run_times": {"this_property": ["Our DFT code, r²SCAN single point with density of states (12 atoms, 243 k-points, 1,536-point k-mesh for the density of states): 16 s on 16 vCPUs (AMD EPYC)."]}}